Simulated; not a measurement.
{"reaction": "WO2Cl2 + AlI3 → WO2ClI + AlClI2", "what": "Exchange of ligands in the gas: Cl on W changes places with I on the Al of AlI3.", "about": "One reaction of two uncharged molecules in the gas. The first is a precursor for atomic layer or chemical vapour deposition, a fragment of one or the product of its earlier exchanges, and the other a co-reactant, etchant, by-product or radical that it may meet. Such reactions run where doses overlap, and are only analogues of those on a surface. The reaction was listed by rule, so the same pair may react faster in another way, and its molecules may never have been made. Each is taken as a monomer, though some, such as BH3 and many of Al's, dimerise. Formulas show which atoms are joined, and no multiple bonds.", "method": {"program": "PySCF 2.15.1, in Gaussian basis sets with density fitting. Elements beyond Kr have scalar-relativistic core potentials, and lighter ones no relativity.", "search": "The learned potential OrbMol-v2 searched each molecule's shapes, conformers and spins. It sought the path from random guesses with the bonds half made, and by drawing the free molecules together, and followed each saddle down on both sides. Isomers of one complex are taken to interconvert freely.", "structures": "The lowest few forms of each molecule and the lowest path's saddles were relaxed in ωB97X-D3(BJ), in def2-TZVP with def2-SVP on C and H. So were that path's intermediates, and the reactants' complex and the deepest one where the potential binds them by over 34 kJ/mol, in one whole spin. That functional also gave the harmonic vibrations (by finite differences), the dipoles, the Mayer bond orders and the Hirshfeld charges, whose free atoms are spherical, spin-restricted Hartree–Fock ones.", "energies": "Single points on those structures in def2-TZVPD, with no counterpoise correction. ωB97M-V is the main method, and each molecule has the spin that is lowest in it. Open shells are unrestricted, and so is a singlet saddle, pair's complex or molecule with a partly filled d shell, where ωB97X-D3(BJ) finds that lower. Those states were tested for stability only in that functional, from which the others start. The d⁰ molecules of Cr, Ru and Os were tested too, unless a doubt says otherwise, but are taken as open shells only where all four functionals prefer that by 8 kJ/mol or more, since exact exchange favours it. Other singlet molecules are restricted and untested. r²SCAN has no exact exchange, and usually puts barriers too low. Spin–orbit coupling is left out, but for the levels of free O, OH and halogen atoms, which are from separate first-order PBE0 runs in our DFT code.", "CCSD(T)": "On restricted Hartree–Fock orbitals with a frozen core, in def2-TZVPP, plus MP2's change on going to def2-QZVPP. It isn't extrapolated to a complete basis. Transition metals' outer s and p shells, and the d shells of Ga to Br and In to I, are correlated in these valence bases with no counterpoise correction, which overbinds their saddles and complexes (by up to 26 kJ/mol, or 39%, in a few tests in MP2).", "thermal_terms": "Ideal gases at 1 bar, of rigid rotors with unscaled harmonic vibrations, each in one conformer. The entropy of modes under about 100 cm⁻¹ is damped by Grimme's formula. All the methods share these terms.", "rates": "Transition-state theory from the free reactants over each saddle, with Eckart's tunnelling. That is in series with their meeting, as hard spheres 5 Å across, and with the products' parting, by detailed balance with such a meeting (or for a single product, with its falling apart at kT/h). They're forward rates, in the limit of high pressure, with any complex in a steady state. An error of 10 kJ/mol changes one eightfold at 300 °C. The shared entropies' error can be tenfold too, and isn't in the spread."}, "known_errors": ["Against measurements on small molecules, ωB97M-V missed three of our five marks. Its reaction enthalpies are off by 7 kJ/mol on average (8%) in 27 cases with no transition metal, which passed, and by 20 (24%) in 14 with one, which missed. Its 16 rates of abstraction are off threefold on average, which passed. Its 12 other rates are off twentyfold, and their changes between like cases by 106%, which missed. The worst are its only two of transition metals: Ti(NMe2)4 with NH3 is ten million times too slow, for no known reason, and Fe(CO)4 with H2, which changes spin, 20,000 times too fast. Its 20 activation energies are off by 7 kJ/mol (42%), which missed. In that order CCSD(T), which lacks that Ti case, is off by 6%, 16%, elevenfold, eightfold and 21%. Four more cases have no calculated rate. Nearly all the rates are of silanes and germanes, and none is of Mo, W, Ru, Rh or Ir, nor of an exchange between centres, a silylation, an addition to an oxo or a transfer of O.", "In 47 random cases with a rate, most of them small, a separate search from other random starts gave one over ten times higher in 1 (2%), by 300,000 times, and over ten times lower in 2.", "DFT refines only the potential's lowest saddle for a stage, unless that fails. "], "molecules": {"WO2Cl2": {"spin": "singlet", "reacting_bonds": ["W–Cl 2.25 Å, order 1.09"], "charges_e": ["W +0.78"], "dipole_D": 1.84, "symmetry_number": 2}, "AlI3": {"spin": "singlet", "reacting_bonds": ["Al–I 2.43 Å, order 1.29"], "charges_e": ["Al +0.35"], "dipole_D": 0.01, "symmetry_number": 6}, "WO2ClI": {"spin": "singlet", "reacting_bonds": ["W–I 2.58 Å, order 1.13"], "charges_e": ["W +0.70"], "dipole_D": 2.25, "symmetry_number": 1}, "AlClI2": {"spin": "singlet", "reacting_bonds": ["Al–Cl 2.07 Å, order 1.26"], "charges_e": ["Al +0.41"], "dipole_D": 0.55, "symmetry_number": 2}}, "reaction_enthalpy_at_298_K_kJ_mol": {"ωB97M-V": -5.0, "PBE0-D3(BJ)": -3.7, "r²SCAN-D4": -5.8, "CCSD(T)": -9.0, "range": "5.3 kJ/mol, of values near zero", "signs": "agree"}, "of_which_zero_point_kJ_mol": -0.1, "reaction_entropy_at_298_K_J_mol_K": 16.9, "ωB97M-V_reaction_free_energy_at_1_bar_kJ_mol": {"100 °C": -11.4, "200 °C": -13.3, "300 °C": -15.1, "400 °C": -17.0}, "paths": [{"whole_spin": "singlet", "tries": 64, "path": "The lowest found. A lower one may exist.", "stages": [{"no_barrier": "On the potential the free reactants can fall together into an intermediate with both the old and the new bonds with no barrier. ωB97X-D3(BJ) single points at 22 places on that approach, from +1 to -100 kJ/mol over those molecules in their lowest spins, show none over 4 kJ/mol, though one between two of them wouldn't show, and that functional and basis tend to bind more than ωB97M-V does."}, {"no_barrier": "On the potential the free products can fall together into an intermediate with both the old and the new bonds with no barrier. ωB97X-D3(BJ) single points at 21 places on that approach, from +1 to -84 kJ/mol over those molecules in their lowest spins, show none over 4 kJ/mol, though one between two of them wouldn't show, and that functional and basis tend to bind more than ωB97M-V does."}], "lowest_complexes_found": [{"what": "the products' complex", "enthalpy_over_the_free_reactants_at_298_K_kJ_mol": {"ωB97M-V": -113.8, "PW6B95-D3(BJ)": -121.9, "PBE0-D3(BJ)": -114.7, "r²SCAN-D4": -112.4, "range": "9.5 kJ/mol, 8% of their mean size", "signs": "agree"}, "entropy_at_298_K_J_mol_K": -177.0, "parting": ["W–Cl 2.76 Å, order 0.36", "Al–I 4.29 Å, order 0.00"], "forming": ["W–I 2.56 Å, order 1.31", "Al–Cl 2.20 Å, order 0.81"], "other_bonds_between_the_two": ["O–Al 1.84 Å, order 0.71"], "charge_on_the_first_reactants_atoms_e": -0.03}, {"what": "the reactants' complex", "enthalpy_over_the_free_reactants_at_298_K_kJ_mol": {"ωB97M-V": -100.0, "PW6B95-D3(BJ)": -108.7, "PBE0-D3(BJ)": -104.9, "r²SCAN-D4": -99.4, "range": "9.3 kJ/mol, 9% of their mean size", "signs": "agree"}, "entropy_at_298_K_J_mol_K": -173.6, "parting": ["W–Cl 2.26 Å, order 1.13", "Al–I 2.62 Å, order 0.63"], "forming": ["W–I 2.81 Å, order 0.68", "Al–Cl 4.80 Å, order 0.00"], "other_bonds_between_the_two": ["O–Al 1.79 Å, order 0.80"], "charge_on_the_first_reactants_atoms_e": -0.05}, {"what": "an intermediate with both the old and the new bonds", "enthalpy_over_the_free_reactants_at_298_K_kJ_mol": {"ωB97M-V": -44.9, "PW6B95-D3(BJ)": -51.6, "PBE0-D3(BJ)": -48.9, "r²SCAN-D4": -37.8, "range": "13.8 kJ/mol, 30% of their mean size", "signs": "agree"}, "entropy_at_298_K_J_mol_K": -168.6, "parting": ["W–Cl 2.62 Å, order 0.42", "Al–I 2.61 Å, order 0.67"], "forming": ["W–I 2.73 Å, order 0.71", "Al–Cl 2.21 Å, order 0.81"], "charge_on_the_first_reactants_atoms_e": -0.08}]}], "rates": {"no_saddle": "The methods enter only by the reaction's free energy, so their agreement says nothing of the rate's error.", "°C": [100, 200, 300, 400], "log10_rate_constant_cm3_per_molecule_and_s": {"hard spheres": [-9.8, -9.7, -9.7, -9.7]}, "ωB97M-V_log10_chance_per_collision": [0.0, 0.0, 0.0, 0.0], "ωB97M-V_limited_at_300_°C_by": "the reactants' meeting, so this is only a ceiling, and the need to line up can make the real rate far lower"}, "doubts": ["Some of these results are doubtful; see the notes after them."], "notes_on_the_results": {"doubts": ["WO2ClI didn't converge in PW6B95-D3(BJ)."]}, "run_times": ["search over shapes, conformers and spins, with the learned potential OrbMol-v2, 4 runs (4 to 5 atoms): 13 to 16 s each on 4 vCPUs (AMD EPYC, Intel Xeon).", "ωB97X-D3(BJ) relaxations and vibrations, and single points in four functionals, in PySCF, 4 runs (4 to 5 atoms): 91 to 353 s each on 8 vCPUs (AMD EPYC).", "search for a reaction's path, with the learned potential OrbMol-v2 (9 atoms): 103 s on 16 vCPUs (Intel Xeon).", "ωB97X-D3(BJ) single points along a path, in PySCF, 2 runs (9 atoms): 539 to 681 s each on 16 vCPUs (AMD EPYC).", "ωB97X-D3(BJ) relaxation of a complex, its vibrations, and single points in four functionals, in PySCF, 3 runs (9 atoms): 2,163 to 3,532 s each on 16 vCPUs (AMD EPYC, Intel Xeon).", "CCSD(T) in a triple-zeta basis, and MP2 in that and a quadruple-zeta one, in PySCF, 4 runs (4 to 5 atoms): 207 to 352 s each on 8 vCPUs (AMD EPYC)."]}